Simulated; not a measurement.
{"formula": "Zr5Mn4Al", "space_group": "Pmmm", "property": "plasma frequency and Fermi velocity", "method": {"name": "r²SCAN", "program": "The DFT code and BoltzTraP2 26.3.1", "known_error": "In our tests on 28 metals, its plasma frequencies missed the measured ones by 13% in the median and were mostly too high, most of all in the magnets Fe and FeSn, at 1.7 and 2.6 times the measured."}, "notes": ["BoltzTraP2 interpolated the bands from 1752 irreducible k-points. The sums over the Fermi surface are at 300 K, without spin–orbit coupling. The plasma frequency is Drude's, unscreened. All electrons are taken to have one mean free path λ, which isn't calculated. Correlations that make electrons heavier are left out.", "These are the figures of the magnetic order that is given, and can change much with that order.", "The remaining notes are on the crystal's structure and ground state.", "r²SCAN can give a metal moments that are too large, or that the real one lacks, and can choose the wrong order.", "r²SCAN's large moments on Mn made several metals' volumes over 5% too large in our tests."], "caution": "The crystal's structure or ground state is in some doubt; see the notes after the results.", "values": {"plasma_frequency_eV": 2.09, "rms_fermi_velocity_1e5_m_per_s": 2.16, "resistivity_times_mean_free_path_1e-16_ohm_m2": 27.3, "lowest_plasma_frequency_eV": 1.7, "highest_plasma_frequency_eV": 2.56, "resistivity_times_mean_free_path_along_best_axis_1e-16_ohm_m2": 19.3, "resistivity_times_mean_free_path_along_worst_axis_1e-16_ohm_m2": 34.7}, "structure": {"cell": {"a": 3.072, "b": 4.06, "c": 15.172}, "sites": [["Zr", "1a", 0, 0, 0], ["Zr", "2q", 0, 0, 0.1989], ["Zr", "2q", 0, 0, 0.3991], ["Mn", "2t", 0.5, 0.5, 0.1003], ["Mn", "2t", 0.5, 0.5, 0.2959], ["Al", "1h", 0.5, 0.5, 0.5]], "relaxed_in": "r²SCAN", "starting_structure": "a guess, made by putting other elements into a known structure and scaling its cell"}, "ground_state": {"method": "r²SCAN", "program": "dft", "energy_above_hull_meV_per_atom": 120, "magnetic_order": "antiferromagnetic"}, "notes_on_the_results": {"notes": ["The plasma frequency is 2.56 eV along a, 1.92 along c and 1.70 along b, with a root mean square of 2.09. On their own k-mesh, these sums have 0.68 states per eV and atom at the Fermi level.", "The resistivity times λ is 19.3 × 10⁻¹⁶ Ω m² along a, 34.4 along b and 34.7 along c, with a harmonic mean of 27.3.", "The remaining notes are on the crystal's structure and ground state.", "The crystal's relaxation began in space group P4/mmm with 10 atoms in the primitive cell, and didn't keep that symmetry.", "Another structure of this formula, one built by analogy in space group P4/m, lies 22 meV per atom below the crystal.", "Against the structure on which the magnetic orders were first compared, the lowest one's relaxation strains the crystal by up to 15.9%."]}, "run_times": {"this_property": ["r²SCAN single point with band energies, 14 runs (20 atoms, 240 k-points, spin-polarised): from 74 s (bands at 116 k-points) to 2.9 min (bands at 320 k-points) on 16 vCPUs (AMD EPYC), summing to 31 min.", "BoltzTraP2, band interpolation and Boltzmann transport, 5 runs (20 atoms, 26 bands): from 5 s (50 irreducible k-points) to 20 s (1,752 irreducible k-points) on 4 vCPUs (AMD EPYC), summing to 41 s.", "Together these used 8.3 vCPU-hours."]}}